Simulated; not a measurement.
{"formula": "LaYPt4Ge4", "space_group": "P4mm", "property": "Bader charges", "method": {"name": "r²SCAN, with Bader's analysis of the density", "program": "our DFT code", "known_error": "In our tests on over 100 crystals, our DFT code's and VASP's mean charges of an element differed by 0.01 e in the median, and by about 0.3 e at most, in perchlorates, where our DFT code's match a calculation with all the electrons."}, "notes": ["Sites are numbered by element in the order of the structure's list, and are given only where an element's atoms differ by 0.05 e or more.", "A Bader charge is not an oxidation state: in a salt it's usually smaller, and in an alloy it also counts how the atoms share the space.", "Our own script averages the atoms' charges, and gives any maximum of the density on a bond between two like atoms of a non-metal or metalloid to those atoms.", "Electrons between the atoms, as in an electride, count as an atom's unless the density has a maximum there.", "The values leave out spin–orbit coupling."], "structure": {"cell": {"a": 4.368, "c": 9.935}, "sites": [["La", "1a", 0, 0, 0], ["Y", "1b", 0.5, 0.5, 0.4933], ["Pt", "1a", 0, 0, 0.3701], ["Pt", "1b", 0.5, 0.5, 0.1249], ["Pt", "2c", 0.5, 0, 0.7407], ["Ge", "1a", 0, 0, 0.6139], ["Ge", "1b", 0.5, 0.5, 0.873], ["Ge", "2c", 0.5, 0, 0.2494]], "relaxed_in": "r²SCAN", "starting_structure": "a guess, made by putting other elements into another crystal's structure, and relaxing or resizing it with learned potentials"}, "values": {"mean_charges_e": {"La": 1.64, "Y": 1.83, "Pt": -1.16, "Ge": 0.29}, "charges_of_unlike_sites_e": {"Pt1": -1.42, "Pt2": -1.3, "Pt3": -0.96, "Ge1": 0.32, "Ge2": 0.26, "Ge3": 0.29}, "mean_basin_volumes_Å3": {"La": 20.8, "Y": 15.9, "Pt": 22.9, "Ge": 15.3}}, "ground_state": {"method": "r²SCAN", "program": "our DFT code", "energy_above_hull_meV_per_atom": 16, "magnetic_order": "none"}, "run_times": {"this_property": ["Our DFT code, r²SCAN single point with Bader charges (10 atoms, 486 k-points): 49 s on 4 vCPUs (AMD EPYC)."]}}